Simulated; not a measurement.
{"formula": "IrVTe4", "space_group": "Pmn2_1", "property": "magnetic ground state among collinear orders", "method": {"name": "r²SCAN+rVV10", "program": "dft", "known_error": "On metals of V to Ni other than oxides and halides in our tests, it told rightly whether a magnet has a net moment or is an antiferromagnet in 82 of 96, made strong magnets' net moments 14% too large on average, and gave moments to 13 of 22 that have no magnetic order. Its competing phases and elements may have used any of our builds. Put on one zero, their energies agreed within 0.13 meV per atom in nine of ten, but about one magnetic run in fifty ended in another state."}, "notes": ["The moments are spins alone, and a site's is that within a sphere whose radius is about 0.4 of its atom's shortest bond.", "A label such as Ir1 counts that element's sites, in the structure's order.", "The values with spin–orbit coupling rest on a further run, with no atom moved and the spins started along c. All the others leave it out.", "Plain r²SCAN's moments in the antiferromagnetic metals that we tested were about right where the measured ones are large, but 1 to 2 μB too high where those are about 2 μB or less. Plain r²SCAN also gives moments, small or large, to many metals that have no magnetic order."], "caution": "Some of these results are doubtful; see the notes after them.", "values": {"magnetic_order": "antiferromagnetic", "kind_of_order_is_decided_in_this_method": false, "net_moment_μB_per_formula_unit": 0.0, "site_moments_μB": {"Ir1": [0.09, -0.09], "Ir2": [0.1, -0.1], "V1": [1.4, -1.4], "V2": [1.41, -1.41], "Te2": [0.09, -0.09], "Te3": [0.1, -0.1], "Te4": [0.1, -0.1], "Te5": [0.1, -0.1], "Te6": [0.06, -0.06], "Te8": [0.06, -0.06]}, "with_spin_orbit": {"sizes_of_spin_moments_μB": {"V": 1.43}}, "without_it_on_the_same_k_points": {"sizes_of_spin_moments_μB": {"V": 1.42}}, "list_of_orders": [{"order": "the ground state's order (spins opposed in none of the V1–V1 pairs at 3.83 Å, none of the V1–V2 pairs at 4.34 Å, none at 6.77 Å, none of the V1–V1 pairs at 6.79 Å and all of the V1–V2 pairs at 8.80 Å)", "energy_meV_per_magnetic_atom": -3.4}, {"order": "spins opposed in none of the V1–V1 pairs at 3.83 Å, none of the V1–V2 pairs at 4.34 Å, all at 6.77 Å, all of the V1–V1 pairs at 6.79 Å and all of the V1–V2 pairs at 8.80 Å", "energy_meV_per_magnetic_atom": -0.7}, {"order": "spins opposed in none of the V1–V1 pairs at 3.83 Å, none of the V1–V2 pairs at 4.34 Å, all at 6.77 Å, all of the V1–V1 pairs at 6.79 Å and none of the V1–V2 pairs at 8.80 Å", "energy_meV_per_magnetic_atom": -0.4}, {"order": "parallel spins", "energy_meV_per_magnetic_atom": 0}, {"order": "spins opposed in all of the V1–V1 pairs at 3.83 Å, half of the V1–V2 pairs at 4.34 Å, all at 6.77 Å, half of the V1–V1 pairs at 6.79 Å and half of the V1–V2 pairs at 8.80 Å", "energy_meV_per_magnetic_atom": 35}]}, "structure": {"cell": {"a": 3.832, "b": 12.487, "c": 12.792}, "sites": [["Ir", "2a", 0, 0.0357, 0], ["Ir", "2a", 0, 0.2507, 0.4951], ["V", "2a", 0, 0.5494, 0.0062], ["V", "2a", 0, 0.7627, 0.493], ["Te", "2a", 0, 0.0622, 0.3939], ["Te", "2a", 0, 0.1876, 0.8555], ["Te", "2a", 0, 0.3493, 0.1063], ["Te", "2a", 0, 0.3996, 0.6434], ["Te", "2a", 0, 0.5622, 0.3957], ["Te", "2a", 0, 0.6889, 0.8592], ["Te", "2a", 0, 0.8476, 0.1007], ["Te", "2a", 0, 0.906, 0.6362]], "relaxed_in": "r²SCAN+rVV10", "starting_structure": "a guess, made by putting other elements into another crystal's structure, and relaxing or resizing it with learned potentials"}, "ground_state": {"method": "r²SCAN+rVV10", "program": "dft", "energy_above_hull_meV_per_atom": 49}, "notes_on_the_results": {"notes": ["By their coarse meshes of k-points, the list's energies can be several meV off.", "The magnetic order is undecided, since the lowest states are too close to rank with confidence. One of them has a net moment of 1.1 μB per formula unit, and the values are for another. Spins are parallel out to 8.69 Å, and opposed in all of the V1–V2 pairs at 8.80 Å and in all of the V2–V2 pairs at 8.93 Å.", "This is the lowest state found from 21 collinear starts. The list's distances and energies, per V, are from rougher runs with fewer k-points, on the structure relaxed from parallel spins. With the two compared states relaxed and with the full k-points, this state lies 2.2 meV per V below parallel spins. The list leaves out further states, from +19.7 up."]}}